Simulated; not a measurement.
{"formula": "Y4RhInGe4", "space_group": "C2/m", "property": "orbital make-up of the electronic states", "method": {"name": "r²SCAN, with Löwdin's projections of the states", "program": "our DFT code", "known_error": "In our tests on 61 crystals, our DFT code and VASP agreed within 0.05 eV on a centre and 1 point on a share nine times in ten, but another choice of orbitals often changes a share by 10 to 60% of itself, and typically moves a centre by 0.1 eV, or by 0.3 for an early metal's d and 0.7 for a metal's p."}, "notes": ["Our DFT code projects the states on free atoms' orbitals, made orthogonal by Löwdin's method, and our own script averages over energy, so counts and shares are approximate.", "A shell's centre is the mean energy of the middle 80% of its filled states, over all its element's atoms, and its marks are the means around their 10% and 90% points. Its count includes its share of the bonds, so a formally empty shell has one too.", "Energies are from the Fermi level, and states are counted down to −12 eV, or −17 for Y 4d, In 5s, In 5p, Ge 4s and Ge 4p. A shell may have gaps between its marks, so its centre is a mean and needn't be a level. Weight in a distant band can pull a mark far out, and the centre too.", "Densities of states are of both spins, and are converged to about 5%, except beside narrow peaks and in dips. Those at the Fermi level are averaged over about 0.1 eV, so beside a steep edge they take in its tail.", "The rest of the states lies in shells that aren't named, such as most elements' outer s, or in no orbital, as between the atoms. Most metals' empty p shells aren't projected on, so their neighbours' counts and shares take in part of that weight.", "The d shell of Y is wide enough to take in part of the neighbours' states, so its weight in the filled states and at the Fermi level can be too high.", "These states are calculated without spin–orbit coupling, which would split In 5p."], "structure": {"cell": {"a": 20.307, "b": 4.252, "c": 10.306, "beta": 105.05}, "sites": [["Y", "4i", 0.2782, 0, 0.1563], ["Y", "4i", 0.3711, 0, 0.5075], ["Y", "4i", 0.373, 0, 0.8605], ["Y", "4i", 0.4579, 0, 0.2269], ["Rh", "4i", 0.2408, 0, 0.6055], ["In", "2a", 0, 0, 0], ["In", "2c", 0, 0, 0.5], ["Ge", "4i", 0.063, 0, 0.2817], ["Ge", "4i", 0.1337, 0, 0.6903], ["Ge", "4i", 0.1456, 0, 0.9518], ["Ge", "4i", 0.1956, 0, 0.3502]], "relaxed_in": "r²SCAN", "starting_structure": "a guess, made by putting other elements into another crystal's structure, and relaxing or resizing it with learned potentials"}, "values": {"filled_shells": {"Y 4d": {"electrons_per_atom": 2.1, "centre_eV": -2.47, "lower_mark_eV": -7.5, "upper_mark_eV": -0.4}, "Rh 4d": {"electrons_per_atom": 8.4, "centre_eV": -2.82, "lower_mark_eV": -4.5, "upper_mark_eV": -1.2}, "In 5s": {"electrons_per_atom": 1.1, "centre_eV": -6.17, "lower_mark_eV": -9.3, "upper_mark_eV": -2.4}, "In 5p": {"electrons_per_atom": 2.1, "centre_eV": -3.23, "lower_mark_eV": -8.8, "upper_mark_eV": -1.0}, "Ge 4s": {"electrons_per_atom": 1.3, "centre_eV": -9.04, "lower_mark_eV": -10.6, "upper_mark_eV": -5.2}, "Ge 4p": {"electrons_per_atom": 2.9, "centre_eV": -3.02, "lower_mark_eV": -5.9, "upper_mark_eV": -1.1}}, "states_at_the_fermi_level_per_eV_per_atom": 0.3, "mean_states_per_eV_per_atom_in_ranges_from_the_fermi_level": {"−1.5 to 0 eV": 0.46, "−0.3 to 0 eV": 0.35, "0 to 0.3 eV": 0.38, "0 to 1.5 eV": 0.49}, "shares_at_the_fermi_level_percent": {"Y 4d": 61, "Ge 4p": 16, "Rh 4d": 10, "In 5p": 5, "Ge 4s": 1, "In 5s": 1, "the rest": 6}, "states_at_the_fermi_level_per_eV_per_atom_of_its_element": {"Y 4d": 0.45, "Rh 4d": 0.3, "In 5s": 0.02, "In 5p": 0.14, "Ge 4s": 0.01, "Ge 4p": 0.12}}, "ground_state": {"method": "r²SCAN", "program": "our DFT code", "energy_above_hull_meV_per_atom": 0, "magnetic_order": "none"}, "notes_on_the_results": {"notes": ["Within 1.5 eV of the Fermi level the density of states, per eV and atom and averaged over about 0.1 eV, is highest (0.71) at the lower end of that range. Within 1.5 eV of the Fermi level it is lowest (0.29) at +0.05 eV."]}, "run_times": {"this_property": ["Our DFT code, r²SCAN single point with density of states (20 atoms, 324 k-points, 1,792-point k-mesh for the density of states): 11 min on 16 vCPUs (AMD EPYC)."]}}